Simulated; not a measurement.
{"series": "Paramagnetic pairs with Ge on a site of Al in α-Al₂O₃, at the charge +2", "what_changes": "its partner (a small v is a vacancy)", "about": "These values are gathered from the members' own records, and the series may have further members that aren't given here. A pair of members is compared in the methods that have both. The methods disagree on it if two put it in opposite orders, each by more than any stated margin, and it's otherwise too close to tell if one is within that margin. Signs are counted likewise. A percentage is null where the mean size is within the margin. Agreement between methods doesn't show that they're right.", "quantities": [{"quantity": "the principal hyperfine coupling of ²⁷Al, for the shell and along the axis where it's largest in HSE06, in MHz", "methods_and_checks": ["These are calculated by DFT in VASP, in HSE06, a dielectric-dependent PBE0, r²SCAN and PBEsol, all at HSE06's static structure, with no spin–orbit coupling. Even in the hybrids, a small isotropic part can be off by tens of per cent or more for that reason, as each record's tests on radicals show. Each cell has one k-point. For the same spin density a coupling goes as 1/S. Against measured couplings, HSE06's median error in size was 7% for nuclei other than transition-metal guests' own, which passed our check, and 39% for those, which missed it: d³ and d⁵ ions were too small, and the d⁷ and d⁸ ions of Co, Ni and Cu too large."], "members": [{"member": "Ca_Al, S = 1", "HSE06": -12.7, "DD-PBE0": -14.2, "r²SCAN": -9.86, "PBEsol": -7.71}, {"member": "La_Al, S = 1/2", "HSE06": -20.8, "DD-PBE0": -22.9, "r²SCAN": -16.3, "PBEsol": -13.0}], "agreement": {"margin": 1.0, "all methods": {"on_each_member's_sign": {"agree": 2, "disagree": 0}, "on_each_pair's_order": {"agree": 1, "disagree": 0}}, "DD-PBE0 against HSE06": {"on_each_member's_sign": {"agree": 2, "disagree": 0}, "on_each_pair's_order": {"agree": 1, "disagree": 0}, "mean_difference": -1.8, "mean_absolute_difference_as_percent_of_the_mean_size": 10.7, "mean_absolute_difference_in_changes_between_members_as_percent_of_their_mean_size": 7.4}, "r²SCAN against HSE06": {"on_each_member's_sign": {"agree": 2, "disagree": 0}, "on_each_pair's_order": {"agree": 1, "disagree": 0}, "mean_difference": 3.67, "mean_absolute_difference_as_percent_of_the_mean_size": 21.9, "mean_absolute_difference_in_changes_between_members_as_percent_of_their_mean_size": 20.5}, "PBEsol against HSE06": {"on_each_member's_sign": {"agree": 2, "disagree": 0}, "on_each_pair's_order": {"agree": 1, "disagree": 0}, "mean_difference": 6.39, "mean_absolute_difference_as_percent_of_the_mean_size": 38.2, "mean_absolute_difference_in_changes_between_members_as_percent_of_their_mean_size": 34.7}}}, {"quantity": "the principal hyperfine coupling of ¹⁷O, for the shell and along the axis where it's largest in HSE06, in MHz", "methods_and_checks": ["These are calculated by DFT in VASP, in HSE06, a dielectric-dependent PBE0, r²SCAN and PBEsol, all at HSE06's static structure, with no spin–orbit coupling. Even in the hybrids, a small isotropic part can be off by tens of per cent or more for that reason, as each record's tests on radicals show. Each cell has one k-point. For the same spin density a coupling goes as 1/S. Against measured couplings, HSE06's median error in size was 7% for nuclei other than transition-metal guests' own, which passed our check, and 39% for those, which missed it: d³ and d⁵ ions were too small, and the d⁷ and d⁸ ions of Co, Ni and Cu too large."], "members": [{"member": "Ca_Al, S = 1", "HSE06": -115.0, "DD-PBE0": -121.0, "r²SCAN": -118.0, "PBEsol": -83.6}, {"member": "La_Al, S = 1/2", "HSE06": -235.0, "DD-PBE0": -252.0, "r²SCAN": -233.0, "PBEsol": -164.0}], "agreement": {"margin": 1.0, "all methods": {"on_each_member's_sign": {"agree": 2, "disagree": 0}, "on_each_pair's_order": {"agree": 1, "disagree": 0}}, "DD-PBE0 against HSE06": {"on_each_member's_sign": {"agree": 2, "disagree": 0}, "on_each_pair's_order": {"agree": 1, "disagree": 0}, "mean_difference": -11.5, "mean_absolute_difference_as_percent_of_the_mean_size": 6.6, "mean_absolute_difference_in_changes_between_members_as_percent_of_their_mean_size": 9.2}, "r²SCAN against HSE06": {"on_each_member's_sign": {"agree": 2, "disagree": 0}, "on_each_pair's_order": {"agree": 1, "disagree": 0}, "mean_difference": -0.5, "mean_absolute_difference_as_percent_of_the_mean_size": 1.4, "mean_absolute_difference_in_changes_between_members_as_percent_of_their_mean_size": 4.2}, "PBEsol against HSE06": {"on_each_member's_sign": {"agree": 2, "disagree": 0}, "on_each_pair's_order": {"agree": 1, "disagree": 0}, "mean_difference": 51.2, "mean_absolute_difference_as_percent_of_the_mean_size": 29.3, "mean_absolute_difference_in_changes_between_members_as_percent_of_their_mean_size": 33.0}}}]}